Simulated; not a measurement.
{"formula": "La5MgZn6", "space_group": "Immm", "property": "plasma frequency and Fermi velocity", "method": {"name": "r²SCAN", "program": "The DFT code and BoltzTraP2 26.3.1", "known_error": "In our tests on 28 metals, its plasma frequencies missed the measured ones by 13% in the median and were mostly too high, most of all in the magnets Fe and FeSn, at 1.7 and 2.6 times the measured."}, "notes": ["BoltzTraP2 interpolated the bands from 2236 irreducible k-points. The sums over the Fermi surface are at 300 K, without spin–orbit coupling. The plasma frequency is Drude's, unscreened. All electrons are taken to have one mean free path λ, which isn't calculated. Correlations that make electrons heavier are left out.", "These are the figures of the magnetic order that is given, and can change much with that order."], "caution": "The crystal's structure or ground state is in some doubt; see the notes after the results.", "values": {"plasma_frequency_eV": 2.64, "rms_fermi_velocity_1e5_m_per_s": 3.05, "resistivity_times_mean_free_path_1e-16_ohm_m2": 24.7, "lowest_plasma_frequency_eV": 2.39, "highest_plasma_frequency_eV": 2.79, "resistivity_times_mean_free_path_along_best_axis_1e-16_ohm_m2": 21.4, "resistivity_times_mean_free_path_along_worst_axis_1e-16_ohm_m2": 28.5, "spin_polarisation_of_current_percent": -11}, "structure": {"cell": {"a": 5.11, "b": 7.463, "c": 15.712}, "sites": [["La", "2a", 0, 0, 0], ["La", "4i", 0, 0, 0.3333], ["La", "4j", 0.5, 0, 0.1724], ["Mg", "2d", 0.5, 0, 0.5], ["Zn", "4h", 0, 0.231, 0.5], ["Zn", "8l", 0, 0.2669, 0.1518]], "relaxed_in": "r²SCAN", "starting_structure": "a guess, made by putting other elements into a known structure and scaling its cell"}, "ground_state": {"method": "r²SCAN", "program": "dft", "energy_above_hull_meV_per_atom": 45, "magnetic_order": "ferromagnetic", "kind_of_order_is_decided_in_this_method": false}, "notes_on_the_results": {"notes": ["The plasma frequency is 2.79 eV along b, 2.73 along c and 2.39 along a, with a root mean square of 2.64.", "The resistivity times λ is 21.4 × 10⁻¹⁶ Ω m² along b, 25.1 along c and 28.5 along a, with a harmonic mean of 24.7.", "The mean plasma frequency is 1.77 eV for the majority spin and 1.97 eV for the minority spin, which add in squares. In these sums the two spins have 0.37 and 0.34 states per eV and atom, with root-mean-square velocities of 2.83 and 3.28 × 10⁵ m/s. With one relaxation time, the current's spin polarisation is 11%, in favour of the minority spin.", "The remaining notes are on the crystal's structure and ground state.", "The magnetic order is undecided, since the lowest states are too close to rank with confidence. DFT often gives a metal weak moments that the real one lacks, so this one's may not be real."]}, "run_times": {"this_property": ["r²SCAN single point with band energies, 11 runs (12 atoms, 320 k-points, spin-polarised): from 37 s (bands at 50 k-points) to 1.9 min (bands at 766 k-points) on 16 vCPUs (AMD EPYC), summing to 16 min.", "BoltzTraP2, band interpolation and Boltzmann transport, 5 runs (12 atoms): from 4 s (14 bands, 50 irreducible k-points) to 28 s (15 bands, 2,236 irreducible k-points) on 4 vCPUs (AMD EPYC), summing to 50 s.", "Together these used 4.3 vCPU-hours."]}}